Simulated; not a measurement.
{"series": "N in silicides, at vacancies", "what_changes": "the host", "about": "These values are gathered from the members' own records, and the series may have further members that aren't given here. A pair of members is compared in the methods that have both. The methods disagree on it if two put it in opposite orders, each by more than any stated margin, and it's otherwise too close to tell if one is within that margin. Signs are counted likewise. A percentage is null where the mean size is within the margin. Agreement between methods doesn't show that they're right.", "quantities": [{"quantity": "the static solution energy from the guest's element, with the removed atom going to its own pure element, in eV", "methods_and_checks": ["The guest's element is taken as N₂ gas. Calculated in VASP, in an ideal crystal, at r²SCAN's structures, which began from learned potentials' searches. The other methods are single points. We found no sound measurement for this sort of guest and host, so these values are unchecked."], "members": [{"member": "C49 TiSi₂ (Si site)", "note": "Si has 2 kinds of site, and its lowest vacancy found is on the Wyckoff site 4c with or without the guest.", "r²SCAN": 1.23, "r²SCAN+rVV10": 1.23, "PBEsol": 1.47, "RPBE": 1.63}, {"member": "C49 TiSi₂ (Ti site)", "r²SCAN": 2.98, "r²SCAN+rVV10": 2.94, "PBEsol": 2.99, "RPBE": 3.11}, {"member": "TiSi (Si site)", "r²SCAN": 0.72, "r²SCAN+rVV10": 0.64, "PBEsol": 0.71, "RPBE": 1.07}, {"member": "TiSi (Ti site)", "r²SCAN": 3.29, "r²SCAN+rVV10": 3.22, "PBEsol": 3.02, "RPBE": 3.42}, {"member": "TiSi₂ (Si site)", "r²SCAN": 1.9, "r²SCAN+rVV10": 1.89, "PBEsol": 2.15, "RPBE": 2.29}, {"member": "TiSi₂ (Ti site)", "r²SCAN": 4.06, "r²SCAN+rVV10": 4.03, "PBEsol": 4.04, "RPBE": 4.22}, {"member": "Ti₅Si₃ (Si site)", "note": "The guest is hardly bound, or repelled, at the places tried near that vacancy, and one further off may bind it more.", "r²SCAN": 1.13, "r²SCAN+rVV10": 1.04, "PBEsol": 1.07, "RPBE": 1.53}, {"member": "Ti₅Si₃ (Ti site)", "note": "Ti has 2 kinds of site, and its lowest vacancy found is on the Wyckoff site 4d alone, and on the site 6g with the guest, so the binding energy includes that move. The guest is hardly bound, or repelled, at the places tried near that vacancy, and one further off may bind it more.", "r²SCAN": 0.09, "r²SCAN+rVV10": 0.04, "PBEsol": 0.08, "RPBE": 0.54}, {"member": "VSi₂ (Si site)", "r²SCAN": 2.57, "r²SCAN+rVV10": 2.53, "PBEsol": 2.58, "RPBE": 2.83}, {"member": "VSi₂ (V site)", "r²SCAN": 4.32, "r²SCAN+rVV10": 4.25, "PBEsol": 4.03, "RPBE": 4.39}, {"member": "CoSi (Co site)", "note": "Its own record lists a doubt.", "r²SCAN": 3.43, "r²SCAN+rVV10": 3.36, "PBEsol": 3.51, "RPBE": 3.74}, {"member": "CoSi (Si site)", "note": "Its own record lists a doubt.", "r²SCAN": 3.95, "r²SCAN+rVV10": 3.92, "PBEsol": 3.86, "RPBE": 3.97}, {"member": "NiSi (Ni site)", "r²SCAN": 1.97, "r²SCAN+rVV10": 1.9, "PBEsol": 2.01, "RPBE": 2.35}, {"member": "NiSi (Si site)", "note": "That vacancy isn't a plain one: with the guest a host atom takes another element's site.", "r²SCAN": 2.87, "r²SCAN+rVV10": 2.85, "PBEsol": 3.06, "RPBE": 3.12}, {"member": "NiSi₂ (Ni site)", "r²SCAN": 2.82, "r²SCAN+rVV10": 2.71, "PBEsol": 2.61, "RPBE": 2.95}, {"member": "NiSi₂ (Si site)", "r²SCAN": 1.57, "r²SCAN+rVV10": 1.56, "PBEsol": 1.96, "RPBE": 2.25}, {"member": "Ni₃Si (Ni site)", "note": "Its own record lists a doubt.", "r²SCAN": 2.68, "r²SCAN+rVV10": 2.66, "PBEsol": 2.51, "RPBE": 2.87}, {"member": "Ni₃Si (Si site)", "note": "Its own record lists a doubt.", "r²SCAN": 4.55, "r²SCAN+rVV10": 4.61, "PBEsol": 4.72, "RPBE": 4.56}, {"member": "ZrSi₂ (Si site)", "note": "Si has 2 kinds of site, and its lowest vacancy found is on the Wyckoff site 4c with or without the guest.", "r²SCAN": 1.1, "r²SCAN+rVV10": 1.1, "PBEsol": 1.51, "RPBE": 1.61}, {"member": "ZrSi₂ (Zr site)", "r²SCAN": 3.35, "r²SCAN+rVV10": 3.32, "PBEsol": 3.39, "RPBE": 3.57}, {"member": "NbSi₂ (Nb site)", "r²SCAN": 4.44, "r²SCAN+rVV10": 4.41, "PBEsol": 4.37, "RPBE": 4.58}, {"member": "NbSi₂ (Si site)", "r²SCAN": 2.7, "r²SCAN+rVV10": 2.68, "PBEsol": 2.79, "RPBE": 2.99}, {"member": "MoSi₂ (Mo site)", "note": "Its own record lists a doubt.", "r²SCAN": 4.41, "r²SCAN+rVV10": 4.36, "PBEsol": 4.16, "RPBE": 4.5}, {"member": "MoSi₂ (Si site)", "note": "Its own record lists a doubt.", "r²SCAN": 3.23, "r²SCAN+rVV10": 3.19, "PBEsol": 3.27, "RPBE": 3.49}, {"member": "Mo₃Si (Mo site)", "r²SCAN": 2.84, "r²SCAN+rVV10": 2.78, "PBEsol": 2.69, "RPBE": 3.03}, {"member": "Mo₃Si (Si site)", "note": "That vacancy isn't a plain one: with the guest a host atom takes another element's site.", "r²SCAN": 3.95, "r²SCAN+rVV10": 3.95, "PBEsol": 3.88, "RPBE": 3.97}, {"member": "RhSi (Rh site)", "r²SCAN": 2.84, "r²SCAN+rVV10": 2.77, "PBEsol": 2.76, "RPBE": 3.11}, {"member": "RhSi (Si site)", "r²SCAN": 4.01, "r²SCAN+rVV10": 4.0, "PBEsol": 4.16, "RPBE": 4.19}, {"member": "Pd₂Si (Pd site)", "note": "Pd has 2 kinds of site, and its lowest vacancy found is on the Wyckoff site 3g with or without the guest.", "r²SCAN": 2.92, "r²SCAN+rVV10": 2.97, "PBEsol": 3.2, "RPBE": 3.17}, {"member": "Pd₂Si (Si site)", "note": "Si has 2 kinds of site, and its lowest vacancy found is on the Wyckoff site 2c with or without the guest. That vacancy isn't a plain one: with the guest a host atom leaves its site.", "r²SCAN": 3.65, "r²SCAN+rVV10": 3.73, "PBEsol": 4.26, "RPBE": 3.89}, {"member": "TaSi₂ (Si site)", "r²SCAN": 2.54, "r²SCAN+rVV10": 2.52, "PBEsol": 2.62, "RPBE": 2.79}, {"member": "TaSi₂ (Ta site)", "r²SCAN": 4.16, "r²SCAN+rVV10": 4.11, "PBEsol": 3.92, "RPBE": 4.2}, {"member": "WSi₂ (Si site)", "note": "Its own record lists a doubt.", "r²SCAN": 3.34, "r²SCAN+rVV10": 3.3, "PBEsol": 3.32, "RPBE": 3.54}, {"member": "WSi₂ (W site)", "note": "Its own record lists a doubt.", "r²SCAN": 3.77, "r²SCAN+rVV10": 3.72, "PBEsol": 3.58, "RPBE": 3.88}, {"member": "IrSi (Ir site)", "r²SCAN": 1.92, "r²SCAN+rVV10": 1.83, "PBEsol": 1.68, "RPBE": 2.18}, {"member": "IrSi (Si site)", "note": "That vacancy isn't a plain one: with the guest a host atom leaves its site.", "r²SCAN": 4.26, "r²SCAN+rVV10": 4.2, "PBEsol": 4.14, "RPBE": 4.41}], "agreement": {"margin": 0.03, "all methods": {"on_each_member's_sign": {"agree": 36, "disagree": 0}, "on_each_pair's_order": {"agree": 582, "disagree": 27, "too_close_to_tell": 21}}, "r²SCAN+rVV10 against r²SCAN": {"on_each_member's_sign": {"agree": 36, "disagree": 0}, "on_each_pair's_order": {"agree": 612, "disagree": 0, "too_close_to_tell": 18}, "mean_difference": -0.0344, "mean_absolute_difference_as_percent_of_the_mean_size": 1.5, "mean_absolute_difference_in_changes_between_members_as_percent_of_their_mean_size": 3.4}, "PBEsol against r²SCAN": {"on_each_member's_sign": {"agree": 36, "disagree": 0}, "on_each_pair's_order": {"agree": 584, "disagree": 26, "too_close_to_tell": 20}, "mean_difference": 0.0144, "mean_absolute_difference_as_percent_of_the_mean_size": 5.3, "mean_absolute_difference_in_changes_between_members_as_percent_of_their_mean_size": 17.7}, "RPBE against r²SCAN": {"on_each_member's_sign": {"agree": 36, "disagree": 0}, "on_each_pair's_order": {"agree": 605, "disagree": 4, "too_close_to_tell": 21}, "mean_difference": 0.233, "mean_absolute_difference_as_percent_of_the_mean_size": 7.9, "mean_absolute_difference_in_changes_between_members_as_percent_of_their_mean_size": 12.5}}}, {"quantity": "the static binding energy of an interstitial guest to the vacancy, positive where they attract, in eV", "methods_and_checks": ["Calculated in VASP, in an ideal crystal, at r²SCAN's structures, which began from learned potentials' searches. The other methods are single points. We found no sound measurement for this sort of guest and host, so these values are unchecked."], "members": [{"member": "C49 TiSi₂ (Si site)", "note": "Si has 2 kinds of site, and its lowest vacancy found is on the Wyckoff site 4c with or without the guest.", "r²SCAN": 0.58, "r²SCAN+rVV10": 0.59, "PBEsol": 0.61, "RPBE": 0.54}, {"member": "C49 TiSi₂ (Ti site)", "r²SCAN": 1.07, "r²SCAN+rVV10": 1.07, "PBEsol": 0.88, "RPBE": 0.96}, {"member": "TiSi (Si site)", "r²SCAN": 2.67, "r²SCAN+rVV10": 2.71, "PBEsol": 2.49, "RPBE": 2.38}, {"member": "TiSi (Ti site)", "r²SCAN": 0.68, "r²SCAN+rVV10": 0.7, "PBEsol": 0.62, "RPBE": 0.58}, {"member": "TiSi₂ (Si site)", "r²SCAN": 1.13, "r²SCAN+rVV10": 1.18, "PBEsol": 1.26, "RPBE": 1.12}, {"member": "TiSi₂ (Ti site)", "r²SCAN": 0.68, "r²SCAN+rVV10": 0.7, "PBEsol": 0.6, "RPBE": 0.65}, {"member": "Ti₅Si₃ (Si site)", "note": "The guest is hardly bound, or repelled, at the places tried near that vacancy, and one further off may bind it more.", "r²SCAN": -0.92, "r²SCAN+rVV10": -0.92, "PBEsol": -0.96, "RPBE": -0.91}, {"member": "Ti₅Si₃ (Ti site)", "note": "Ti has 2 kinds of site, and its lowest vacancy found is on the Wyckoff site 4d alone, and on the site 6g with the guest, so the binding energy includes that move. The guest is hardly bound, or repelled, at the places tried near that vacancy, and one further off may bind it more.", "r²SCAN": -1.09, "r²SCAN+rVV10": -1.16, "PBEsol": -1.16, "RPBE": -1.0}, {"member": "VSi₂ (Si site)", "r²SCAN": 1.41, "r²SCAN+rVV10": 1.46, "PBEsol": 1.55, "RPBE": 1.36}, {"member": "VSi₂ (V site)", "r²SCAN": 0.72, "r²SCAN+rVV10": 0.77, "PBEsol": 0.79, "RPBE": 0.72}, {"member": "CoSi (Co site)", "note": "Its own record lists a doubt.", "r²SCAN+rVV10": 0.79, "PBEsol": 0.83, "RPBE": 0.73}, {"member": "CoSi (Si site)", "note": "Its own record lists a doubt.", "PBEsol": 2.0, "RPBE": 1.63}, {"member": "NiSi (Ni site)", "r²SCAN": 1.98, "r²SCAN+rVV10": 1.98, "PBEsol": 1.82}, {"member": "NiSi (Si site)", "note": "That vacancy isn't a plain one: with the guest a host atom takes another element's site.", "r²SCAN": 0.68, "r²SCAN+rVV10": 0.73, "PBEsol": 0.8, "RPBE": 0.66}, {"member": "NiSi₂ (Ni site)", "r²SCAN": 1.21, "r²SCAN+rVV10": 1.24, "PBEsol": 1.18, "RPBE": 1.07}, {"member": "NiSi₂ (Si site)", "r²SCAN": 0.21, "r²SCAN+rVV10": 0.21, "PBEsol": 0.25, "RPBE": 0.25}, {"member": "Ni₃Si (Ni site)", "note": "Its own record lists a doubt.", "r²SCAN": 0.88, "r²SCAN+rVV10": 0.9, "PBEsol": 0.85, "RPBE": 0.82}, {"member": "Ni₃Si (Si site)", "note": "Its own record lists a doubt.", "r²SCAN": 1.14, "r²SCAN+rVV10": 1.15, "PBEsol": 1.02, "RPBE": 1.04}, {"member": "ZrSi₂ (Si site)", "note": "Si has 2 kinds of site, and its lowest vacancy found is on the Wyckoff site 4c with or without the guest.", "r²SCAN": 0.94, "r²SCAN+rVV10": 0.95, "PBEsol": 0.94, "RPBE": 0.87}, {"member": "ZrSi₂ (Zr site)", "r²SCAN": 1.5, "r²SCAN+rVV10": 1.52, "PBEsol": 1.46, "RPBE": 1.37}, {"member": "NbSi₂ (Nb site)", "r²SCAN": 1.02, "r²SCAN+rVV10": 1.04, "PBEsol": 0.9, "RPBE": 0.95}, {"member": "NbSi₂ (Si site)", "r²SCAN": 1.2, "r²SCAN+rVV10": 1.26, "PBEsol": 1.4, "RPBE": 1.25}, {"member": "MoSi₂ (Mo site)", "note": "Its own record lists a doubt.", "r²SCAN": 2.68, "r²SCAN+rVV10": 2.71, "PBEsol": 2.31, "RPBE": 2.27}, {"member": "MoSi₂ (Si site)", "note": "Its own record lists a doubt.", "r²SCAN": 2.22, "r²SCAN+rVV10": 2.29, "PBEsol": 1.93, "RPBE": 1.8}, {"member": "Mo₃Si (Mo site)", "r²SCAN": 1.76, "r²SCAN+rVV10": 1.83, "RPBE": 1.64}, {"member": "Mo₃Si (Si site)", "note": "That vacancy isn't a plain one: with the guest a host atom takes another element's site.", "r²SCAN": 2.13, "r²SCAN+rVV10": 2.17, "PBEsol": 2.18, "RPBE": 2.14}, {"member": "RhSi (Rh site)", "r²SCAN": 2.17, "r²SCAN+rVV10": 2.23, "PBEsol": 2.08, "RPBE": 1.98}, {"member": "RhSi (Si site)", "r²SCAN": 1.1, "r²SCAN+rVV10": 1.19, "PBEsol": 1.08, "RPBE": 0.94}, {"member": "Pd₂Si (Pd site)", "note": "Pd has 2 kinds of site, and its lowest vacancy found is on the Wyckoff site 3g with or without the guest.", "r²SCAN": 0.59, "r²SCAN+rVV10": 0.6, "PBEsol": 0.48, "RPBE": 0.51}, {"member": "Pd₂Si (Si site)", "note": "Si has 2 kinds of site, and its lowest vacancy found is on the Wyckoff site 2c with or without the guest. That vacancy isn't a plain one: with the guest a host atom leaves its site.", "r²SCAN": 0.62, "r²SCAN+rVV10": 0.65, "PBEsol": 0.66, "RPBE": 0.44}, {"member": "TaSi₂ (Si site)", "r²SCAN": 1.18, "r²SCAN+rVV10": 1.23, "PBEsol": 1.33, "RPBE": 1.18}, {"member": "TaSi₂ (Ta site)", "r²SCAN": 0.98, "r²SCAN+rVV10": 1.02, "PBEsol": 1.0, "RPBE": 0.96}, {"member": "WSi₂ (Si site)", "note": "Its own record lists a doubt.", "r²SCAN": 1.8, "r²SCAN+rVV10": 1.87, "PBEsol": 1.63, "RPBE": 1.44}, {"member": "WSi₂ (W site)", "note": "Its own record lists a doubt.", "r²SCAN": 2.67, "r²SCAN+rVV10": 2.71, "PBEsol": 2.27, "RPBE": 2.2}, {"member": "IrSi (Ir site)", "r²SCAN": 1.69, "r²SCAN+rVV10": 1.76, "PBEsol": 1.78, "RPBE": 1.61}, {"member": "IrSi (Si site)", "note": "That vacancy isn't a plain one: with the guest a host atom leaves its site.", "r²SCAN": 1.01, "r²SCAN+rVV10": 1.11, "PBEsol": 1.14, "RPBE": 0.92}]}]}